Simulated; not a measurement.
{"series": "Reactions of SnHCl3 in the gas: exchange at Sn–Cl", "what_changes": "the other molecule", "about": "These values are gathered from the members' own records, and the series may have further members that aren't given here. A pair of members is compared in the methods that have both. The methods disagree on it if two put it in opposite orders, each by more than any stated margin, and it's otherwise too close to tell if one is within that margin. Signs are counted likewise. A percentage is null where the mean size is within the margin. Agreement between methods doesn't show that they're right.", "quantities": [{"quantity": "the reaction's enthalpy at 298 K, in kJ/mol", "methods_and_checks": ["Single points in def2-TZVPD in PySCF, on ωB97X-D3(BJ) structures (or in a few cases ωB97X-V's) that the learned potential OrbMol-v2 proposed, with harmonic thermal terms. Each is one reaction of free molecules in the gas, which was listed by rule, and the pair may react faster in another way. Against measurements on small molecules, ωB97M-V missed three of our five marks. Its reaction enthalpies are off by 7 kJ/mol on average (8%) in 27 cases with no transition metal, which passed, and by 20 (24%) in 14 with one, which missed. Its 16 rates of abstraction are off threefold on average, which passed. Its 12 other rates are off twentyfold, and their changes between like cases by 106%, which missed. The worst are its only two of transition metals: Ti(NMe2)4 with NH3 is ten million times too slow, for no known reason, and Fe(CO)4 with H2, which changes spin, 20,000 times too fast. Its 20 activation energies are off by 7 kJ/mol (42%), which missed. In that order CCSD(T), which lacks that Ti case, is off by 6%, 16%, elevenfold, eightfold and 21%. Four more cases have no calculated rate. Nearly all the rates are of silanes and germanes, and none is of Mo, W, Ru, Rh or Ir, nor of an exchange between centres, a silylation, an addition to an oxo or a transfer of O."], "members": [{"member": "SnHCl3 + AlH3 → SnH2Cl2 + AlH2Cl", "ωB97M-V": -86.2, "PW6B95-D3(BJ)": -84.4, "PBE0-D3(BJ)": -84.8, "r²SCAN-D4": -86.8}, {"member": "SnHCl3 + BH3 → SnH2Cl2 + BH2Cl", "note": "Its own record has doubts.", "ωB97M-V": -21.9, "PW6B95-D3(BJ)": -22.8, "PBE0-D3(BJ)": -24.6, "r²SCAN-D4": -22.8}, {"member": "SnHCl3 + H2 → SnH2Cl2 + HCl", "ωB97M-V": 64.6, "PW6B95-D3(BJ)": 68.9, "PBE0-D3(BJ)": 64.7, "r²SCAN-D4": 72.2}, {"member": "SnHCl3 + SiH4 → SnH2Cl2 + SiH3Cl", "ωB97M-V": -9.8, "PW6B95-D3(BJ)": -7.2, "PBE0-D3(BJ)": -8.4, "r²SCAN-D4": -6.7}], "agreement": {"margin": 4.0, "all methods": {"on_each_member's_sign": {"agree": 4, "disagree": 0}, "on_each_pair's_order": {"agree": 6, "disagree": 0}}, "PW6B95-D3(BJ) against ωB97M-V": {"on_each_member's_sign": {"agree": 4, "disagree": 0}, "on_each_pair's_order": {"agree": 6, "disagree": 0}, "mean_difference": 1.95, "mean_absolute_difference_as_percent_of_the_mean_size": 5.3, "mean_absolute_difference_in_changes_between_members_as_percent_of_their_mean_size": 3.5}, "PBE0-D3(BJ) against ωB97M-V": {"on_each_member's_sign": {"agree": 4, "disagree": 0}, "on_each_pair's_order": {"agree": 6, "disagree": 0}, "mean_difference": 0.05, "mean_absolute_difference_as_percent_of_the_mean_size": 3.1, "mean_absolute_difference_in_changes_between_members_as_percent_of_their_mean_size": 2.9}, "r²SCAN-D4 against ωB97M-V": {"on_each_member's_sign": {"agree": 4, "disagree": 0}, "on_each_pair's_order": {"agree": 6, "disagree": 0}, "mean_difference": 2.3, "mean_absolute_difference_as_percent_of_the_mean_size": 6.7, "mean_absolute_difference_in_changes_between_members_as_percent_of_their_mean_size": 6.3}}}, {"quantity": "the enthalpy of the fastest path's highest saddle over the free reactants at 298 K, in kJ/mol", "methods_and_checks": ["Single points in def2-TZVPD in PySCF, on ωB97X-D3(BJ) structures (or in a few cases ωB97X-V's) that the learned potential OrbMol-v2 proposed, with harmonic thermal terms. Each is one reaction of free molecules in the gas, which was listed by rule, and the pair may react faster in another way. Against measurements on small molecules, ωB97M-V missed three of our five marks. Its reaction enthalpies are off by 7 kJ/mol on average (8%) in 27 cases with no transition metal, which passed, and by 20 (24%) in 14 with one, which missed. Its 16 rates of abstraction are off threefold on average, which passed. Its 12 other rates are off twentyfold, and their changes between like cases by 106%, which missed. The worst are its only two of transition metals: Ti(NMe2)4 with NH3 is ten million times too slow, for no known reason, and Fe(CO)4 with H2, which changes spin, 20,000 times too fast. Its 20 activation energies are off by 7 kJ/mol (42%), which missed. In that order CCSD(T), which lacks that Ti case, is off by 6%, 16%, elevenfold, eightfold and 21%. Four more cases have no calculated rate. Nearly all the rates are of silanes and germanes, and none is of Mo, W, Ru, Rh or Ir, nor of an exchange between centres, a silylation, an addition to an oxo or a transfer of O."], "members": [{"member": "SnHCl3 + BH3 → SnH2Cl2 + BH2Cl", "note": "Its own record has doubts.", "ωB97M-V": 1.7, "PW6B95-D3(BJ)": -9.8, "PBE0-D3(BJ)": -16.3, "r²SCAN-D4": -14.5}, {"member": "SnHCl3 + H2 → SnH2Cl2 + HCl", "ωB97M-V": 187.8, "PW6B95-D3(BJ)": 182.2, "PBE0-D3(BJ)": 169.3, "r²SCAN-D4": 167.5}, {"member": "SnHCl3 + SiH4 → SnH2Cl2 + SiH3Cl", "ωB97M-V": 140.2, "PW6B95-D3(BJ)": 130.7, "PBE0-D3(BJ)": 126.4, "r²SCAN-D4": 127.4}], "agreement": {"margin": 4.0, "all methods": {"on_each_member's_sign": {"agree": 2, "disagree": 0, "too_close_to_tell": 1}, "on_each_pair's_order": {"agree": 3, "disagree": 0}}, "PW6B95-D3(BJ) against ωB97M-V": {"on_each_member's_sign": {"agree": 2, "disagree": 0, "too_close_to_tell": 1}, "on_each_pair's_order": {"agree": 3, "disagree": 0}, "mean_difference": -8.87, "mean_absolute_difference_as_percent_of_the_mean_size": 8.1, "mean_absolute_difference_in_changes_between_members_as_percent_of_their_mean_size": 3.2}, "PBE0-D3(BJ) against ωB97M-V": {"on_each_member's_sign": {"agree": 2, "disagree": 0, "too_close_to_tell": 1}, "on_each_pair's_order": {"agree": 3, "disagree": 0}, "mean_difference": -16.8, "mean_absolute_difference_as_percent_of_the_mean_size": 15.3, "mean_absolute_difference_in_changes_between_members_as_percent_of_their_mean_size": 2.5}, "r²SCAN-D4 against ωB97M-V": {"on_each_member's_sign": {"agree": 2, "disagree": 0, "too_close_to_tell": 1}, "on_each_pair's_order": {"agree": 3, "disagree": 0}, "mean_difference": -16.4, "mean_absolute_difference_as_percent_of_the_mean_size": 15.0, "mean_absolute_difference_in_changes_between_members_as_percent_of_their_mean_size": 4.0}}}]}